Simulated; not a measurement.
{"film": "amorphous In–Zn oxide (In:Zn = 1:5)", "defect": "one added O", "series": "Added O atoms in amorphous In–Zn oxide (In:Zn = 1:5), from site to site", "method": "Plane-wave PAW DFT in our DFT code, at the one k-point (¼, ¼, ¼) and at the film's own fixed lattice. r²SCAN found the structures, with the middle of a smooth cutoff at 330 eV in the searches and then at 540 eV. HSE06, DD-PBE0 and HISS are single points at those structures, at 510 eV. DD-PBE0 has 1/ε∞ = 0.253 of exact exchange, by the film's calculated ε∞, and HISS is a double range-separated hybrid. An even number of electrons was relaxed without spin, and then tested for a lower magnetic state in r²SCAN, but in the hybrids only at a peroxide's saddles with a narrow gap. \"HSE06, relaxed\" is no single point, but has each structure converged again in HSE06. At each charge DFT relaxed starting structures about the site. Where a first round of those gave a form of the wanted sort, with an even number of electrons, a learned potential proposed more. The lowest form of that sort was taken, which needn't be the lowest in the cell. Where hops were searched, it then settled, step by step, into any lower minimum that it reaches with its charge kept, either over less than 0.2 eV or, if that minimum is no hop away, by a way no higher than its lowest hop. The film wasn't annealed about it. At −2 the added O is an oxide ion like the rest, and is taken to be the one that is left over when all O are matched to the perfect film's sites by the least movement. At 0 two O are bonded, as a peroxide. The first starts lay within about 3.5 Å of the chosen O, and were followed wherever they relaxed to. The charge −1, which has one hole within 4.2 Å of the added O, was searched from their forms. A single hole counts as trapped if two atoms have at least 0.45 of its spin in r²SCAN, by Hirshfeld's moments. r²SCAN tends to spread a hole, and to distort the film too little about it. It may find none where a hybrid would, and the hybrids' single points may bind one too weakly. That, or a missed form, would make the correlation energy U too low. So a hole was also relaxed in HSE06 directly, with the metals pushed back from one O near the defect, and the spin set there. It began from r²SCAN's lowest minimum, or from the form with no hole, and r²SCAN's starts may include its result. In \"HSE06, relaxed\", levels and comparisons between sites take the lower of the two forms, unless that hole went over 4.2 Å away. Where it's over 0.1 eV the lower, those comparisons leave out the other methods' values that involve this charge, as a film's means always do. They leave out those values in every method where HSE06's hole didn't stay at the defect, and r²SCAN's lies over 0.2 eV above one that spread or went elsewhere. A hop moves the defect by over 1.5 Å, or changes which anions are bonded to each other. It keeps its charge all the way, and in r²SCAN has a barrier back of at least 0.15 eV. Ways on which the charge leaves for a band weren't aimed at, and don't count. An oxide ion often moves by pushing on the next, so any O within 3 Å of it may make that move. But where the spare's own place moves no more than 1.5 Å, it's called a rearrangement, and isn't ranked among the ion's hops. A peroxide's paths were searched without spin, so a lower one on which its two holes part would be missed. A hop's barrier is r²SCAN's highest saddle over the start, with no zero-point energy or correction for images. Where it has several, those within 0.1 eV of that one were tested too, and some lower ones, as where its prefactor is large. So was every saddle at which a peroxide's bond is over 1.6 Å long, or shared with a third O, as the hybrids raise those. Its rate adds the waiting time over any of them that lengthens the wait by a quarter or more in some method. An untested one may still be the slowest. A rate is along that one way, and counts no time in any minimum but the start. A hop's end may fall further. A single hop may be undone, so these aren't the activation energies of diffusion. Climbing-image nudged elastic bands (NEBs) ran towards the likeliest neighbouring minima. A saddle was sought at each hump, and any that converged was relaxed down both sides, until saddles, or NEBs with no hump, joined the two ends, or a few rounds had run. The lowest hops found are given, with each sort of end in turn. Rates are from harmonic transition-state theory with quantum modes and no thermal expansion, times Skodje and Truhlar's tunnelling factor for a parabolic barrier. A prefactor is one saddle's rate divided by exp(−barrier/kT), so it includes the zero-point energy, which the barrier leaves out. Every method's rate has r²SCAN's prefactor, in which any other mode within 15 cm⁻¹ of zero counts as 15. The modes are the whole cell's, at the lower cutoff. Structures and charges are r²SCAN's. A way that was still unjoined after a few rounds of NEBs was dropped, unless those put it under every joined hop, in which case more were run. In, Ga and Zn count as bonded to O, F or N within 2.65, 2.35 and 2.5 Å, and to Cl within 0.35 more. Two anions are bonded within 2.1 Å, or 2.3 with Cl. A metal's count of O leaves out an added O₂. Its bond to O is broken or made if it passes that length by 0.15 Å on both sides.", "film's_making": "The film is modelled by 6 cubic, periodic and stoichiometric cells of 150 atoms, with no surface and no hydrogen of their own. A learned potential cooled each from a melt, at 30 K/ps from 1,900 to 700 K, at no pressure. Most compositions were cooled more slowly, but those like this one then tend to crystallise. 2 more of this film's cells were dropped for beginning to crystallise. r²SCAN relaxed the cells to zero pressure, though a cube keeps a shear stress of about 1 GPa, and aged them: it put a vacancy (neutral, and +2) or a proton at each O, or a hydride beside each metal atom, relaxed, undid that and relaxed again, and kept any form that was over 0.04 eV lower with no O–O or metal–metal bond. A wider search can still find lower ones. A sputtered or ALD film isn't made so, and its structure may differ.", "known_errors": "At 14 sites of seven such defects in two compositions, r²SCAN's search was repeated with about twice the starts and paths. Two, of F and Cl in an O's place, found lower starts and hadn't ended. Of the others' 14 lowest barriers, eight stayed within 0.05 eV, and six fell, by 3 to 23%, so a lower hop is often missed. Converged again in cells four times as large, in r²SCAN at the lower cutoff, 13 barriers moved by 0.06 eV (root mean square; 4% of their mean), and one of them by about 20%. Another, which moves 26 atoms, didn't converge there. At the same structures, 94 r²SCAN barriers, none of them O₂'s, differed in VASP by 0.05 eV (root mean square; 4% of their mean), and the oxide ion's by 9%. Against the RPA at the same structures, 131 barriers of F, Cl, N₂ and the oxide ion differed by 8% in r²SCAN, 4% in HSE06, 5% in DD-PBE0 and 14% in HISS (root mean squares, over their mean of 1.3 eV). But 31 of a peroxide were on average 5% under the RPA's in r²SCAN, and 28% over it in HSE06, 33% in DD-PBE0 and 55% in HISS. These defects' prefactors weren't tested, and nor was the harmonic approximation.", "lab_check": "We know of no measured barrier or rate that is surely this defect's, so these values are unchecked.", "cell": {"atoms": "In12 Zn60 O78", "side_Å": 12.24, "film's_density_g/cm³": 5.92}, "site": "cell 3, site 128, an O that was chosen at random, apart from its cell's others, though its defect then led to a lower form of the cell", "charges": [{"charge": "−2", "start": {"it_is": "an oxide ion", "its_anions": [{"atom": "O", "its_metals_(and_how_many_O_each_has)": "Zn at 1.93 Å (4 O), In at 2.12 Å (6 O), Zn at 2.13 Å (4 O), In at 2.33 Å (5 O), Zn at 2.49 Å (5 O)", "Bader_charge_e": -1.3}]}, "other_charges'_lowest_forms,_with_electrons_at_the_conduction_edge": {"0": {"away_Å": 2.0, "over_this_start,_with_that_move_but_no_barrier_eV": {"r²SCAN": 1.03, "HSE06": 1.34, "DD-PBE0": 1.98, "HISS": 2.17, "HSE06, relaxed": 1.36}}, "−1": {"away_Å": 0.5, "over_this_start,_with_that_move_but_no_barrier_eV": {"r²SCAN": 0.78, "HSE06": 1.16, "DD-PBE0": 1.48, "HISS": 1.6, "HSE06, relaxed": 1.16}}}, "search": "22 relaxations at neighbouring places, 21 NEBs and 14 saddles, some of which may be the same", "hops": [{"hop": "the spare oxide ion moves on", "the_spare's_place_moves,_whichever_O_takes_it,_by_Å": 6.16, "saddles_on_the_way": 1, "film's_change": {"furthest_move": "O by 1.72 Å", "move_over_0.5_Å": "8 O, 6 Zn and 3 In", "bonds_broken": "3 In–O and 8 Zn–O", "bonds_made": "1 In–O and 7 Zn–O"}, "saddle": {"its_unstable_mode_moves_most": "O", "moving_O's_metals": "Zn at 1.94 Å (4 O), Zn at 1.94 Å (4 O), In at 2.02 Å (5 O)", "atoms_within_3.5_Å_of_the_moving_O_xyz": "O 0.00 0.00 0.00; Zn -1.61 -1.08 0.07; Zn 0.03 1.94 0.06; In 1.70 -0.27 1.06; Zn -1.13 0.42 2.37; O 1.05 1.84 -1.77; O -1.27 -1.48 2.05; O 0.80 2.00 1.87; O -0.90 -2.70 -0.83; Zn -1.21 1.55 -2.25; O -1.74 2.43 -0.59; O -1.94 -0.20 -2.41; Zn 1.53 -0.01 -2.71; O 2.37 -2.04 0.20; Zn 1.08 -2.78 -1.06; O -3.37 -0.22 0.04; O 1.50 -1.11 2.95", "imaginary_wavenumber_cm⁻¹": 87}, "end": {"it_is": "an oxide ion", "its_anions": [{"atom": "O", "its_metals_(and_how_many_O_each_has)": "Zn at 1.88 Å (4 O), Zn at 1.90 Å (4 O), Zn at 1.92 Å (4 O)", "Bader_charge_e": -1.26}]}, "end_over_the_start_eV": {"r²SCAN": 0.48, "HSE06": 0.57, "DD-PBE0": 0.58, "HISS": 0.71, "HSE06, relaxed": 0.57}, "barrier_eV": {"r²SCAN": 1.1, "HSE06": 1.15, "DD-PBE0": 1.15, "HISS": 1.23, "HSE06, relaxed": 1.14}, "barrier's_range_across_methods": {"eV": 0.13, "percent_of_their_mean": 11}, "zero-point_change_eV": -0.03, "rates": {"100 °C": {"prefactor_THz": 510.0, "log10_of_the_rate_per_second": {"r²SCAN": -0.2, "HSE06": -0.8, "DD-PBE0": -0.9, "HISS": -1.9, "HSE06, relaxed": -0.7}, "range_in_decades": 1.8}, "250 °C": {"prefactor_THz": 520.0, "log10_of_the_rate_per_second": {"r²SCAN": 4.1, "HSE06": 3.6, "DD-PBE0": 3.6, "HISS": 2.8, "HSE06, relaxed": 3.7}, "range_in_decades": 1.3}, "400 °C": {"prefactor_THz": 530.0, "log10_of_the_rate_per_second": {"r²SCAN": 6.5, "HSE06": 6.1, "DD-PBE0": 6.1, "HISS": 5.5, "HSE06, relaxed": 6.2}, "range_in_decades": 1.0}}, "notes": ["Much of the cell rearranges on the way, so its barrier and prefactor may depend strongly on the cell's size."]}, {"hop": "the spare oxide ion moves on", "the_spare's_place_moves,_whichever_O_takes_it,_by_Å": 5.95, "saddles_on_the_way": 1, "film's_change": {"furthest_move": "O by 2.23 Å", "move_over_0.5_Å": "8 O, 5 Zn and 1 In", "bonds_broken": "3 In–O and 13 Zn–O", "bonds_made": "3 In–O and 11 Zn–O"}, "saddle": {"its_unstable_mode_moves_most": "O", "moving_O's_metals": "Zn at 1.80 Å (3 O), Zn at 1.96 Å (5 O), In at 2.58 Å (6 O)", "atoms_within_3.5_Å_of_the_moving_O_xyz": "O 0.00 0.00 0.00; Zn 0.37 0.98 1.46; Zn -0.76 0.70 -1.66; In 1.78 -1.58 0.99; Zn -0.57 -2.43 -0.95; O 0.02 -1.27 -2.37; O 2.31 0.35 1.46; In -1.89 -1.13 1.80; O 0.12 -1.72 2.30; In 2.60 1.28 -0.52; O -2.16 -2.17 0.02; O -0.52 2.83 -1.52; O 3.01 -0.84 -0.94; O -2.69 1.16 -1.56; Zn 0.04 3.41 0.15; O 1.09 -3.29 -0.03", "imaginary_wavenumber_cm⁻¹": 113}, "end": {"it_is": "an oxide ion", "its_anions": [{"atom": "O", "its_metals_(and_how_many_O_each_has)": "Zn at 1.90 Å (4 O), Zn at 2.05 Å (4 O), Zn at 2.07 Å (5 O), Zn at 2.07 Å (5 O)", "Bader_charge_e": -1.29}]}, "end_over_the_start_eV": {"r²SCAN": -0.18, "HSE06": -0.16, "DD-PBE0": -0.15, "HISS": -0.05, "HSE06, relaxed": -0.21}, "barrier_eV": {"r²SCAN": 1.5, "HSE06": 1.66, "DD-PBE0": 1.67, "HISS": 1.92, "HSE06, relaxed": 1.66}, "barrier's_range_across_methods": {"eV": 0.42, "percent_of_their_mean": 25}, "zero-point_change_eV": -0.08, "rates": {"100 °C": {"prefactor_THz": 5300.0, "log10_of_the_rate_per_second": {"r²SCAN": -4.5, "HSE06": -6.7, "DD-PBE0": -6.8, "HISS": -10.2, "HSE06, relaxed": -6.7}, "range_in_decades": 5.7}, "250 °C": {"prefactor_THz": 4400.0, "log10_of_the_rate_per_second": {"r²SCAN": 1.2, "HSE06": -0.3, "DD-PBE0": -0.4, "HISS": -2.8, "HSE06, relaxed": -0.4}, "range_in_decades": 4.1}, "400 °C": {"prefactor_THz": 4100.0, "log10_of_the_rate_per_second": {"r²SCAN": 4.4, "HSE06": 3.2, "DD-PBE0": 3.1, "HISS": 1.3, "HSE06, relaxed": 3.2}, "range_in_decades": 3.2}}, "notes": ["Its prefactor is unusually large, as the modes are much softer at the saddle. The harmonic rate may be too high.", "Much of the cell rearranges on the way, so its barrier and prefactor may depend strongly on the cell's size."]}], "barriers_of_the_other_hops_that_were_found,_in_r²SCAN_at_the_lower_cutoff_eV": [1.53, 1.55, 1.66], "notes": ["r²SCAN's search also met a minimum 0.36 eV under the start, with the defect 6.2 Å away and 19 of the atoms moved by over 0.5 Å. That may be a gain of the film's own.", "In r²SCAN, another charge's lowest form lies under the top of every hop that was found, so it may sooner change its charge. Doing so in place may take more."]}, {"charge": "0", "start": {"it_is": "a peroxide ion", "bonds": ["O–O at 1.485 Å"], "its_anions": [{"atom": "O", "its_metals_(and_how_many_O_each_has)": "Zn at 1.98 Å (4 O), In at 2.15 Å (5 O), Zn at 2.44 Å (5 O)", "Bader_charge_e": -0.73}, {"atom": "O", "its_metals_(and_how_many_O_each_has)": "Zn at 1.96 Å (4 O), In at 2.25 Å (5 O)", "Bader_charge_e": -0.7}]}, "other_charges'_lowest_forms,_with_electrons_at_the_conduction_edge": {"−1": {"away_Å": 1.5, "over_this_start,_with_that_move_but_no_barrier_eV": {"r²SCAN": -0.25, "HSE06": -0.19, "DD-PBE0": -0.5, "HISS": -0.57, "HSE06, relaxed": -0.21}}, "−2": {"away_Å": 2.0, "over_this_start,_with_that_move_but_no_barrier_eV": {"r²SCAN": -1.03, "HSE06": -1.34, "DD-PBE0": -1.98, "HISS": -2.17, "HSE06, relaxed": -1.36}}}, "search": "36 relaxations at neighbouring places, 16 NEBs and 19 saddles, some of which may be the same", "hops": [{"hop": "the O–O bond passes to another pair of O", "saddles_on_the_way": 1, "film's_change": {"furthest_move": "O by 1.20 Å", "move_over_0.5_Å": "3 O, 1 In and 1 Zn", "bonds_broken": "1 In–O and 2 Zn–O", "bonds_made": "4 Zn–O"}, "saddle": {"its_unstable_mode_moves_most": "O", "bonds": ["O–O at 1.946 Å", "O–O at 2.000 Å"], "its_anions": [{"atom": "O", "its_metals_(and_how_many_O_each_has)": "Zn at 1.95 Å (5 O), Zn at 1.95 Å (4 O), Zn at 2.02 Å (4 O), Zn at 2.41 Å (5 O)", "Bader_charge_e": -1.02}, {"atom": "O", "its_metals_(and_how_many_O_each_has)": "Zn at 1.96 Å (4 O), In at 2.13 Å (5 O), In at 2.27 Å (6 O), Zn at 2.41 Å (5 O)", "Bader_charge_e": -1.05}, {"atom": "O", "its_metals_(and_how_many_O_each_has)": "Zn at 2.00 Å (4 O), Zn at 2.20 Å (5 O), In at 2.41 Å (6 O)", "Bader_charge_e": -0.7}], "moving_O's_metals": "Zn at 2.00 Å (4 O), Zn at 2.20 Å (5 O), In at 2.41 Å (6 O)", "atoms_within_3.5_Å_of_the_moving_O_xyz": "O 0.00 0.00 0.00; O 0.86 0.80 1.55; Zn -0.11 -1.87 0.69; O -0.96 -0.01 -1.76; Zn -0.73 1.80 1.03; In 1.25 -0.44 -2.01; Zn -0.47 1.89 -1.73; O 1.52 1.57 -1.77; O -2.57 1.00 0.63; O 2.41 -1.48 -0.59; Zn 2.60 -0.83 1.28; O 1.08 -1.76 2.28; O -1.97 -2.14 1.31; O -0.33 3.21 -0.39; In -3.02 0.18 -1.26; Zn -2.59 -0.42 1.98; Zn 0.47 -0.17 3.28", "imaginary_wavenumber_cm⁻¹": 283}, "end": {"it_is": "a peroxide ion", "bonds": ["O–O at 1.519 Å"], "its_anions": [{"atom": "O", "its_metals_(and_how_many_O_each_has)": "Zn at 2.00 Å (5 O), Zn at 2.06 Å (4 O), Zn at 2.12 Å (4 O)", "Bader_charge_e": -0.74}, {"atom": "O", "its_metals_(and_how_many_O_each_has)": "Zn at 2.05 Å (4 O), In at 2.21 Å (5 O), Zn at 2.24 Å (5 O)", "Bader_charge_e": -0.72}]}, "end_over_the_start_eV": {"r²SCAN": 0.18, "HSE06": 0.21, "DD-PBE0": 0.21, "HISS": 0.22, "HSE06, relaxed": 0.22}, "barrier_eV": {"r²SCAN": 0.8, "HSE06": 1.27, "DD-PBE0": 1.29, "HISS": 1.66, "HSE06, relaxed": 1.21}, "barrier's_range_across_methods": {"eV": 0.86, "percent_of_their_mean": 69}, "zero-point_change_eV": -0.06, "rates": {"100 °C": {"prefactor_THz": 90.0, "log10_of_the_rate_per_second": {"r²SCAN": 3.1, "HSE06": -3.1, "DD-PBE0": -3.5, "HISS": -8.5, "HSE06, relaxed": -2.4}, "range_in_decades": 11.6}, "250 °C": {"prefactor_THz": 70.0, "log10_of_the_rate_per_second": {"r²SCAN": 6.1, "HSE06": 1.6, "DD-PBE0": 1.4, "HISS": -2.1, "HSE06, relaxed": 2.2}, "range_in_decades": 8.3}, "400 °C": {"prefactor_THz": 62.0, "log10_of_the_rate_per_second": {"r²SCAN": 7.8, "HSE06": 4.3, "DD-PBE0": 4.1, "HISS": 1.4, "HSE06, relaxed": 4.7}, "range_in_decades": 6.4}}}], "barriers_of_the_other_hops_that_were_found,_in_r²SCAN_at_the_lower_cutoff_eV": [1.1, 1.19, 1.19, 1.48, 1.66, 1.69], "notes": ["In r²SCAN, HSE06, DD-PBE0, HISS and relaxed HSE06, another charge's lowest form lies under the top of every hop that was found, so it may sooner change its charge in a film that has free electrons. Doing so in place may take more."]}], "note_on_the_runs": "A run of rough relaxations has up to four, with the time of all and the steps of the longest.", "run_times": ["rough r²SCAN relaxations of a search, in our DFT code, 30 runs (151 atoms): 170 to 2,693 s each on 4 vCPUs (AMD EPYC, Intel Xeon).", "rough r²SCAN bands, with their saddles and descents, in our DFT code, 74 runs (151 atoms): 126 to 6,425 s each on 4 vCPUs (AMD EPYC, Intel Xeon).", "r²SCAN saddle search and single point, in our DFT code, 3 runs (151 atoms): 349 to 620 s each on 8 vCPUs (Intel Xeon).", "single points in HSE06, DD-PBE0, HISS, with the search for lower states, in our DFT code, 6 runs (151 atoms): 37 to 44 s each on one H100.", "HSE06 saddle search and single point, in our DFT code, 3 runs (151 atoms): 22 to 47 s each on one H100.", "r²SCAN relaxation and single point, in our DFT code, 3 runs (151 atoms): 245 to 407 s each on 8 vCPUs (Intel Xeon).", "HSE06 relaxation and single point, in our DFT code, 3 runs (151 atoms): 22 to 26 s each on one H100.", "the whole cell's rough r²SCAN force constants, by finite differences, in our DFT code, 5 runs (151 atoms): 131 to 168 s each on one H100."]}